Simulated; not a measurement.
{"subject": "Segregation of N to the Σ11 (113)[1-10] symmetric tilt boundary of Mo (bcc)", "series": ["Guests at the Σ11 (113)[1-10] symmetric tilt boundary of Mo (bcc), in which the guest changes", "N at the grain boundaries of Mo (bcc), in which the boundary changes", "N at the Σ11 (113)[1-10] symmetric tilt boundary of bcc metals, in which the host changes"], "method": "Plane-wave PAW r²SCAN, at a cutoff of 510 eV, with no spin–orbit coupling, zero-point energy or entropy. The periodic cell has 168 sites and one guest for every 0.99 nm² of the boundary, 10.0 Å from its images. Its size is fixed, and its second boundary, whose atoms are held, is 13.6 Å away. The learned potential PET-MAD proposed forms at the boundary from 80 starts. r²SCAN relaxed 7 of those forms, mostly the likeliest to be lowest. The perfect crystal, in a cell of 128 sites, was searched likewise. The starts had the guest both on sites and in holes, and an atom that it replaces goes to the perfect crystal. A guest beside a vacancy wasn't tried, and a large one may lie lower there. Relaxations ran to 0.015 eV/Å, looser than the program's default, on 4 k-points with a Gaussian smearing of 0.25 eV. Each energy is a single point on 22 k-points, at a smearing of 0.15 eV, with a search for lower electronic states, extrapolated to no smearing. In those the program solves a few k-points and interpolates to the rest, which isn't its default, and the search's trials take a coarser mesh. The other cells' meshes are about as dense. The other methods are such single points on r²SCAN's lowest structures, scaled to their own volume of Mo: PBEsol (480 eV, lengths × 0.9932) and RPBE (480 eV, lengths × 1.008). Neighbours are an element's atoms up to 1.25 times as far as its nearest. A segregation energy is a form's energy less that of the guest's lowest form in the perfect crystal, so a negative one means that the boundary binds it. Whether the guest would dissolve or precipitate isn't tested.", "known_errors": "In our tests on 14 cases in metals, twice the area moved the lowest segregation energy by 0.04 eV on average (6% of the mean size, and at most 0.20 eV), and the change in the work of separation by 0.05 eV on average (5% of the mean size, and at most 0.39 eV). Harder searches on other potentials found a form over 0.05 eV lower, in the bulk or at the boundary, in none of 40 random cases, and on the faces in 1 of 40.", "lab_check": "This sort missed its lab check, of segregation energies in metals. Differences between guests' enthalpies in one metal were off by 0.43 eV, or 139% of their measured size. The median of three of our higher-energy boundaries stood for a polycrystal. Ours is the lowest site's energy at 0 K, while a measurement is made hot, and averages over many sites.", "clean_boundary": {"method": "r²SCAN", "crystal": "bcc", "sigma": 11, "disorientation_deg": 50.48, "energy_J_m2": 2.032, "excess_volume_A": 0.28, "work_of_separation_J_m2": 4.6, "roomiest_hole_radius_A": 2.22, "roomiest_hole_radius_in_the_bulk_A": 1.76, "repeat_in_coincidence_cells": 1, "found_by": "A search of 5,109 trials on interatomic potentials, ranked by the learned PET-MAD, varied the grains' slide, the boundary's number of atoms and its repeat, at the crystal's composition. r²SCAN relaxed the lowest candidates, and this is the lowest of those that ended soundly, or the simplest that ties with it."}, "in_the_perfect_crystal": [{"form": "interstitial", "r²SCAN": {"nearest_site_of_the_clean_cell_A": 1.58, "guest_to_neighbours_A": {"Mo": [1.93, 1.93, 2.19, 2.19, 2.19, 2.19]}, "guest_Voronoi_volume_A3": 9.2, "largest_move_of_the_host_A": 0.35, "guest_Bader_charge_e": -1.54}}, {"form": "in place of Mo", "r²SCAN": {"site_without_the_guest": {"neighbours": "14 Mo at a mean 2.91 Å", "Voronoi_volume_A3": 15.6}, "guest_off_that_site_A": 1.37, "guest_to_neighbours_A": {"Mo": [2.03, 2.12, 2.12, 2.12, 2.12]}, "guest_Voronoi_volume_A3": 12.8, "largest_move_of_the_host_A": 0.25, "guest_Bader_charge_e": -1.41, "above_the_lowest_eV": 1.05}}], "at_the_boundary": [{"form": "interstitial, 0.2 Å from the plane", "such_places_per_nm2": 3.04, "r²SCAN": {"nearest_site_of_the_clean_cell_A": 2.09, "guest_to_neighbours_A": {"Mo": [2.12, 2.12, 2.19, 2.28, 2.29, 2.31, 2.31]}, "guest_Voronoi_volume_A3": 10.0, "largest_move_of_the_host_A": 0.25, "guest_Bader_charge_e": -1.52, "segregation_energy_eV": -2.53}}, {"form": "interstitial, 1.6 Å from the plane", "such_places_per_nm2": 3.04, "r²SCAN": {"nearest_site_of_the_clean_cell_A": 1.9, "guest_to_neighbours_A": {"Mo": [2.06, 2.09, 2.13, 2.16, 2.19, 2.19]}, "guest_Voronoi_volume_A3": 9.9, "largest_move_of_the_host_A": 0.23, "guest_Bader_charge_e": -1.52, "segregation_energy_eV": -1.91}}, {"form": "interstitial, 2.0 Å from the plane", "such_places_per_nm2": 3.04, "r²SCAN": {"nearest_site_of_the_clean_cell_A": 1.66, "guest_to_neighbours_A": {"Mo": [2.05, 2.08, 2.13, 2.17, 2.18, 2.18]}, "guest_Voronoi_volume_A3": 9.8, "largest_move_of_the_host_A": 0.41, "guest_Bader_charge_e": -1.52, "segregation_energy_eV": -1.89}}, {"form": "interstitial, 1.2 Å from the plane", "such_places_per_nm2": 6.07, "r²SCAN": {"nearest_site_of_the_clean_cell_A": 1.46, "guest_to_neighbours_A": {"Mo": [2.02, 2.04, 2.06, 2.14, 2.19]}, "guest_Voronoi_volume_A3": 11.4, "largest_move_of_the_host_A": 0.71, "guest_Bader_charge_e": -1.46, "segregation_energy_eV": -1.8}}, {"form": "interstitial, 0.9 Å from the plane", "such_places_per_nm2": 6.07, "r²SCAN": {"nearest_site_of_the_clean_cell_A": 1.76, "guest_to_neighbours_A": {"Mo": [2.02, 2.02, 2.05, 2.15, 2.21]}, "guest_Voronoi_volume_A3": 11.5, "largest_move_of_the_host_A": 0.3, "guest_Bader_charge_e": -1.46, "segregation_energy_eV": -1.77}}, {"form": "interstitial, 0.9 Å from the plane", "such_places_per_nm2": 3.04, "r²SCAN": {"nearest_site_of_the_clean_cell_A": 1.71, "guest_to_neighbours_A": {"Mo": [1.98, 2.02, 2.02, 2.21, 2.21]}, "guest_Voronoi_volume_A3": 10.9, "largest_move_of_the_host_A": 0.31, "guest_Bader_charge_e": -1.47, "segregation_energy_eV": -1.52}}], "lowest_form": {"segregation_energy_eV": {"r²SCAN": -2.53, "PBEsol": -2.49, "RPBE": -2.27}, "agreement": "The methods agree on the sign. In r²SCAN, PBEsol and RPBE the boundary binds the guest. They span 0.26 eV, or 10% of the largest."}, "cohesion": {"method": "The cell is parted at the weakest cut that was found for the clean boundary (others may be as weak) by 13 Å of vacuum, with a dipole correction, and relaxed. The change in the work of separation is the guest's energy on the faces less that in its lowest form at the boundary (Rice and Wang's measure), so a positive one strengthens it and a negative one embrittles it. This is ideal brittle parting, with no plasticity, and it matters only as far as the guest gathers there. r²SCAN relaxed 4 of the potential's forms on the faces.", "lab_check": "This sort passed its lab check, of the sign of a guest's effect on cohesion in metals. Most of those measurements are loose, and the size of the change is unchecked.", "with_the_guest_in_its_lowest_form_on_or_just_under_either_face": {"form": "added, 0.4 Å beyond the outermost plane of a face", "r²SCAN": {"guest_to_neighbours_A": {"Mo": [1.99, 2.12, 2.13, 2.13]}, "largest_move_of_the_host_A": 0.21, "guest_Bader_charge_e": -1.38, "change_in_work_function_eV": 0.07, "segregation_energy_eV": -2.78}, "change_in_work_of_separation_eV_per_guest": {"r²SCAN": -0.24, "PBEsol": -0.12, "RPBE": -0.38}, "at_this_coverage": {"r²SCAN": {"J_m2": -0.04, "percent_of_the_clean_work": -0.8}}, "agreement": "The methods agree on the sign. In r²SCAN, PBEsol and RPBE it lowers the work of separation of the boundary. They span 0.26 eV, or 68% of the largest."}, "with_the_guest_left_where_that_cut_finds_it": {"form": "added, 0.3 Å beneath the outermost plane of a face, though open to the vacuum", "r²SCAN": {"guest_to_neighbours_A": {"Mo": [2.11, 2.13, 2.13, 2.14, 2.22]}, "largest_move_of_the_host_A": 0.21, "guest_Bader_charge_e": -1.41, "change_in_work_function_eV": 0.04, "segregation_energy_eV": -2.2}, "change_in_work_of_separation_eV_per_guest": {"r²SCAN": 0.33, "PBEsol": 0.32, "RPBE": 0.18}, "at_this_coverage": {"r²SCAN": {"J_m2": 0.05, "percent_of_the_clean_work": 1.2}}, "agreement": "The methods agree on the sign. In r²SCAN, PBEsol and RPBE it raises the work of this parting, which isn't the easiest. They span 0.15 eV, or 45% of the largest."}}, "structure": {"about": "The lowest form at the boundary, relaxed in r²SCAN, in Å, from the guest outwards. The boundary is normal to z.", "cell": [[6.684, 7.389, 0.0], [-6.684, 7.389, 0.0], [0.0, 0.0, 27.151]], "atoms": "N 0.00 0.00 0.00; Mo 2.12 0.05 0.02; Mo -2.12 0.05 0.02; Mo 0.00 2.19 0.00; Mo 0.00 -1.77 -1.44; Mo 0.00 0.80 2.14; Mo 0.00 -1.80 1.45; Mo 0.00 0.84 -2.15; Mo 2.27 -2.60 0.00; Mo -2.27 -2.60 0.00; Mo -2.23 -1.12 -2.89; Mo 2.23 -1.12 -2.89; Mo 2.23 -1.17 2.89; Mo -2.23 -1.17 2.89; Mo -2.23 2.86 1.30; Mo 2.23 2.86 1.30; Mo -2.22 2.90 -1.30; Mo 2.22 2.90 -1.30; Mo 2.22 1.50 3.50; Mo -2.22 1.50 3.50; Mo 0.00 -0.46 -4.40; Mo 0.00 -0.52 4.40; Mo 0.00 3.60 2.58; Mo 2.22 1.56 -3.51; Mo -2.22 1.56 -3.51; Mo 0.00 3.65 -2.58; Mo 0.00 -4.52 -1.29; Mo 0.00 -4.54 1.28; Mo -4.43 2.05 -0.01; Mo 4.43 2.05 -0.01; Mo 0.00 4.92 0.01; Mo 4.44 0.78 2.15; Mo -4.44 0.78 2.15; Mo 4.46 -1.75 -1.46; Mo -4.46 -1.75 -1.46; Mo 4.44 0.83 -2.17; Mo -4.44 0.83 -2.17; Mo -4.45 -1.80 1.47; Mo 0.00 -3.09 -3.95; Mo 4.45 -1.80 1.47; Mo 0.00 -3.15 3.95; Mo -2.22 -3.76 -2.57; Mo 2.22 -3.76 -2.57; Mo -2.22 -3.81 2.57; Mo 2.22 -3.81 2.57; Mo 0.00 2.20 4.91; Mo 0.00 2.27 -4.91; Mo -2.23 4.25 3.96; Mo 2.23 4.25 3.96; Mo 2.22 0.15 5.82; Mo -2.23 0.15 5.82; Mo 2.22 0.22 -5.83; Mo -2.23 0.22 -5.83; Mo -2.23 4.31 -3.96; Mo 2.23 4.31 -3.96; Mo 4.45 -0.45 -4.40; Mo -4.46 -0.45 -4.40; Mo 4.45 -0.51 4.40; Mo -4.46 -0.51 4.40; Mo 2.23 -2.45 -5.37; Mo -2.23 -2.45 -5.37; Mo 2.23 -2.51 5.37; Mo -2.23 -2.51 5.37; Mo 0.00 -5.83 -3.51; Mo 0.00 -5.88 3.49; Mo 0.00 6.24 2.89; Mo 0.00 6.30 -2.88; Mo 4.46 2.20 4.91; Mo -4.46 2.20 4.91; Mo 4.45 2.27 -4.91; Mo -4.45 2.27 -4.91; Mo 0.00 -1.78 -6.79; Mo 0.00 -1.85 6.79; Mo 0.00 4.89 5.38; Mo 2.22 2.85 6.31; Mo -2.23 2.85 6.31; Mo 0.00 -7.27 0.13; Mo 2.22 2.92 -6.31; Mo -2.23 2.93 -6.31; Mo 0.00 4.95 -5.37; Mo 0.00 0.83 7.27; Mo 0.00 0.91 -7.27; Mo 0.00 -4.46 -6.31; Mo 0.00 -4.54 6.31; Mo 4.45 -1.78 -6.79; Mo -4.46 -1.78 -6.79; Mo 4.45 -1.85 6.79; Mo -4.46 -1.85 6.79; Mo 0.00 3.54 7.76; Mo 0.00 3.61 -7.76; Mo 4.45 0.84 7.27; Mo -4.46 0.84 7.27; Mo 4.45 0.92 -7.27; Mo 2.23 -1.11 -8.21; Mo -2.23 -1.11 -8.21; Mo -4.46 0.91 -7.27; Mo 2.23 -1.19 8.21; Mo -2.23 -1.19 8.21; Mo 2.23 -3.78 -7.76; Mo -2.23 -3.78 -7.76; Mo 2.23 -3.85 7.76; Mo -2.23 -3.85 7.76; Mo 2.23 1.48 8.67; Mo -2.23 1.48 8.67; Mo 2.22 1.57 -8.68; Mo -2.23 1.57 -8.68; Mo 0.00 -7.16 -5.83; Mo 0.00 -7.23 5.82; Mo 0.00 -0.47 -9.61; Mo 0.00 -0.57 9.63; Mo 0.00 -3.11 -9.19; Mo 0.00 -3.19 9.18; Mo 0.00 6.20 8.21; Mo 0.00 2.19 10.08; Mo 0.00 6.28 -8.21; Mo 2.23 4.20 9.18; Mo -2.23 4.20 9.18; Mo 0.00 2.28 -10.10; Mo 2.22 4.28 -9.18; Mo -2.23 4.28 -9.18; Mo 0.00 -5.81 -8.69; Mo 0.00 -5.91 8.67; Mo 4.45 -0.47 -9.61; Mo -4.46 -0.47 -9.61; Mo 4.45 -0.57 9.63; Mo -4.46 -0.57 9.63; Mo 2.22 -2.44 -10.67; Mo -2.23 -2.44 -10.67; Mo 2.22 0.20 -11.01; Mo -2.23 0.20 -11.01; Mo 4.45 2.19 10.08; Mo 2.23 0.11 11.01; Mo -2.23 0.11 11.01; Mo 2.22 -2.53 10.72; Mo -4.46 2.19 10.08; Mo -2.23 -2.53 10.72; Mo 4.45 2.28 -10.10; Mo -4.46 2.28 -10.10; Mo 0.00 4.95 -10.67; Mo 0.00 4.86 10.72; Mo 2.22 2.91 11.42; Mo -2.23 2.91 11.42; Mo 2.22 3.00 -11.47; Mo -2.23 3.00 -11.47; Mo 0.00 -1.80 -12.09; Mo 0.00 -4.47 11.42; Mo 0.00 -4.39 -11.47; Mo 0.00 -1.89 12.14; Mo 0.00 0.85 12.28; Mo 0.00 0.91 -12.29; Mo 4.45 -1.80 -12.09; Mo -4.46 -1.80 -12.09; Mo 4.45 -1.89 12.14; Mo -4.46 -1.89 12.14; Mo 4.45 0.85 12.28; Mo -4.46 0.85 12.28; Mo 4.45 0.91 -12.29; Mo -4.46 0.91 -12.29; Mo 0.00 -7.19 -11.01; Mo 0.00 -7.28 11.01; Mo 2.22 -1.12 -13.55; Mo -2.23 -1.12 -13.55; Mo 0.00 3.63 -13.35; Mo 2.22 1.66 13.55; Mo -2.23 1.66 13.55; Mo 2.22 -3.76 -13.35; Mo -2.23 -3.76 -13.35; Mo 0.00 -5.73 13.55; Mo 0.00 6.26 -13.55"}, "run_times": ["relaxations with the learned potential PET-MAD, which propose the guest's sites, 3 runs (128 to 168 atoms): 62 to 303 s each on 16 vCPUs (AMD EPYC, Intel Xeon).", "r²SCAN relaxation, 3 runs (128 to 129 atoms): 151 to 304 s each on 8 vCPUs (AMD EPYC).", "r²SCAN single point, with a search for lower electronic states, in the DFT code, 13 runs (128 to 169 atoms): 35 to 159 s each on one H200.", "PBEsol stresses of the perfect crystal, for its lattice, in the DFT code (1 atoms): 5 s on 16 vCPUs (AMD EPYC).", "PBEsol single point, with a search for lower electronic states, in the DFT code, 2 runs (128 to 129 atoms): 269 to 284 s each on 16 vCPUs (AMD EPYC).", "RPBE stresses of the perfect crystal, for its lattice, in the DFT code (1 atoms): 4 s on 16 vCPUs (AMD EPYC).", "RPBE single point, with a search for lower electronic states, in the DFT code, 2 runs (128 to 129 atoms): 164 to 181 s each on 16 vCPUs (AMD EPYC).", "r²SCAN relaxation, 9 runs (168 to 169 atoms): 472 to 1,014 s each on 16 vCPUs (AMD EPYC, Intel Xeon).", "r²SCAN relaxation, 8 runs (168 to 169 atoms): 17 to 35 s each on one H200.", "PBEsol single point, with a search for lower electronic states, in the DFT code, 5 runs (168 to 169 atoms): 28 to 51 s each on one H200.", "RPBE single point, with a search for lower electronic states, in the DFT code, 5 runs (168 to 169 atoms): 29 to 51 s each on one H200."]}